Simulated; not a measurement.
{"material": "6H SiC(0001)B on P6₃/mmc WS₂(0001)", "family": "junctions of semiconductors and insulators", "design": {"substrate": "WS2", "film": "SiC 6H", "fit": 1}, "method": "One abrupt interface between two stoichiometric slabs in vacuum, at 0 K, with the film strained to the substrate. Indices are on the axes of each space group's standard setting. Each crystal was relaxed beforehand in r²SCAN+rVV10 in VASP. The learned potential PET-MAD ranked its faces and endings, and with D3 chose the arrangement, and but for magnetic metals and some other magnets set the film's thinning and inner displacements and each slab's far face, which DFT holds as they are. r²SCAN+rVV10 in our DFT code (PAW, 480 eV, dipole correction) relaxed up to 6 Å on each side of the interface, and the same atoms of each slab alone, for up to three pairs of endings. The values are those of the pair with the highest work of separation less the cost of its two cuts, which is the potential's less what the bare slabs gain in DFT. Band edges are those of the unstrained bulk crystals in HSE06, plus any spin–orbit shift from r²SCAN in VASP, lined up by the atoms' potentials in each slab's middle, and followed to the interface along any field there.", "check_against_measurements": {"summary": "The valence offsets were compared with published measurements on 103 pairs, whatever face was measured, and the conduction offsets on 40, many of them derived from measured gaps. They were 0.91 and 0.93 eV off (root mean square). Half of the valence offsets were within 0.38 eV, but 19 missed by over 1 eV, and the worst by 3.9 eV. Sorted afterwards, those with a face that is said to be made neutral by a partly filled plane, or with a warning of a field, did no better than predicting no change, and those with a gap of over 6 eV were about 1.2 eV off. The work and the dipole are unchecked. About a fifth of the library was added after this comparison: most of its magnets, ordered alloys and semimetals, every crystal of over 24 atoms, and those with Pr, Nd or a noble gas.", "properties": {"valence offset": {"bar": "missed, with a mean error in a change of 0.92 eV, against a bar of 0.35 and 1.76 for predicting no change", "least_change_taken_as_resolved": "0.95 eV"}, "conduction offset": {"bar": "missed, with a mean error in a change of 0.70 eV, against a bar of 0.35 and 1.42 for predicting no change", "least_change_taken_as_resolved": "0.95 eV"}}}, "warnings": ["Nothing tests how far the two crystals would react in time, or whether this interface could be grown. Other faces, endings or oxygen contents can give very different values."], "caution": "Some of these results are doubtful; see the notes after them.", "substrate": {"formula": "WS2", "space_group": "P6_3/mmc", "lattice_lengths_A": [3.167, 3.167, 12.419], "face": "(0001)", "cells_in_the_ending": 1, "outer_planes_before_relaxing": "S, W at 1.6 Å", "on_the_relaxed_bare_face": "each element's outermost atom lies at a depth of 0.0 Å for S and 1.6 Å for W", "hse06_gap_eV": 1.5, "r2scan_rvv10_gap_without_spin_orbit_coupling_eV": 1.11, "spin_orbit_coupling_included": true, "bare_ionisation_energy_eV": 5.45, "bare_electron_affinity_eV": 3.95}, "film": {"formula": "SiC", "space_group": "P6_3mc (6H)", "lattice_lengths_A": [3.074, 3.074, 15.086], "face": "(0001)B", "cells_in_the_ending": 4, "outer_planes_before_relaxing": "Si, C₄ at 1.9 Å, Si₄ at 2.5 Å", "on_the_relaxed_bare_face": "each element's outermost atom lies at a depth of 0.0 Å for Si and 0.9 Å for C", "note": "The lattice lengths are the unstrained crystal's, and the bare levels the strained film's.", "hse06_gap_eV": 2.91, "r2scan_rvv10_gap_without_spin_orbit_coupling_eV": 2.36, "spin_orbit_coupling_included": false, "bare_ionisation_energy_eV": 6.21, "bare_electron_affinity_eV": 3.3}, "fit": "4 cells of SiC(0001)B on 4 of WS₂(0001), with [2-1-10] along [11-20], in 34.8 Å² and 120 atoms; the film is strained by +3.0% and +3.0% in the plane and −0.6% along its normal", "values": {"valence_offset_eV": -0.28, "conduction_offset_eV": 1.13, "work_of_separation_J_per_m2": 0.59, "shortest_distance_across_A": 2.3, "interface_dipole_eV": 0.48, "alignment": "straddling (type I), with the lower conduction edge in WS₂ and the higher valence edge in WS₂"}, "standard_errors": {"valence_offset_eV": 0.08, "conduction_offset_eV": 0.08, "interface_dipole_eV": 0.08}, "definitions": {"valence_offset_eV": "The film's valence edge less the substrate's.", "conduction_offset_eV": "The film's conduction edge less the substrate's.", "work_of_separation_J_per_m2": "The energy to part the interface into two relaxed slabs, with the film still strained.", "shortest_distance_across_A": "The shortest distance between an atom of the substrate and one of the film.", "interface_dipole_eV": "How far joining raises the film's levels against the substrate's, from where a common vacuum level puts them.", "standard_errors": "Rough allowances for tied endings, a field in a slab, charge in r²SCAN's bands or a semimetal's gap on the k-mesh. They aren't statistical, and leave out the method's own error."}, "search": ["the learned potential PET-MAD, with D3's dispersion, relaxed 48 placings of 3 pairs of endings, and has a work of separation of 0.89 J/m² for this one", "WS₂ ends, before relaxing and in one cell of its face, in S, W at 1.6 Å", "SiC(0001)B is made neutral by a partly filled outer plane, and ends, before relaxing and in 4 cells of its face, in Si, C₄ at 1.9 Å, Si₄ at 2.5 Å"], "other_endings": ["in the same DFT with SiC ending in C₃, Si₄ at 0.6 Å, C₄ at 2.5 Å, which ranks 0.28 J/m² behind: valence offset −1.48 eV, conduction offset −0.07 eV, dipole +0.59 eV and work of separation 0.48 J/m², with a bare ionisation energy of 7.52 eV for SiC and C–S nearest across (its joined cell's furthest atom, of Si, moved 0.28 Å; less sure, for a field in a slab, next to no gap in the joined cell, states deep in a bare slab's gap and a rearranged bare slab)", "in the same DFT with SiC ending in another arrangement of the same planes, which ranks 0.31 J/m² behind: valence offset −0.16 eV, conduction offset +1.25 eV, dipole +0.47 eV and work of separation 0.58 J/m², with a bare ionisation energy of 6.09 eV for SiC and Si–S nearest across (its joined cell's furthest atom, of Si, moved 2.09 Å; less sure, for a field in a slab, next to no gap in the joined cell, states deep in a bare slab's gap, a rearranged joined cell and a rearranged bare slab)"], "bonding": "shortest distance across 2.30 Å (Si–S, the film's atom first); contacts within 1.17 times their covalent radii and 0.7 Å of both atoms' shortest: Si–S 2.9 per nm² at 2.30 Å", "structure": {"cell_A": [[6.335, 0.0, 0.0], [-3.167, 5.486, 0.0], [0.0, 0.0, 60.48]], "symbols": "S W S S W S S W S S W S S W S S W S S W S S W S S W S S W S S W S S W S S W S S W S S W S S W S Si Si Si C C C C Si Si Si Si C C C C Si Si Si Si C C C C Si Si Si Si C C C C Si Si Si Si C C C C Si Si Si Si C C C C Si Si Si Si C C C C Si Si Si Si C C C C Si Si Si Si C C C C Si", "substrate_atoms": 48, "positions_from_the_learned_potential_A": [[1.58, 0.91, 7.75], [-0.0, 1.83, 9.31], [1.58, 0.91, 10.87], [-0.0, 1.83, 13.93], [1.58, 0.91, 15.49], [-0.0, 1.83, 17.05], [1.58, 0.91, 20.14], [-0.0, 1.83, 21.7], [1.58, 0.91, 23.26], [1.59, 2.73, 26.27], [3.15, 1.81, 27.84], [1.59, 2.73, 29.41], [0.0, 3.66, 7.75], [-1.58, 4.57, 9.31], [0.0, 3.66, 10.87], [-1.58, 4.57, 13.93], [-0.0, 3.66, 15.49], [-1.58, 4.57, 17.05], [-0.0, 3.66, 20.14], [-1.58, 4.57, 21.7], [-0.0, 3.66, 23.26], [0.01, 5.48, 26.27], [1.59, 4.56, 27.84], [0.01, 5.48, 29.41], [4.75, 0.91, 7.75], [3.17, 1.83, 9.31], [4.75, 0.91, 10.87], [3.17, 1.83, 13.93], [4.75, 0.91, 15.49], [3.17, 1.83, 17.05], [4.75, 0.91, 20.14], [3.17, 1.83, 21.7], [4.75, 0.91, 23.26], [-1.57, 2.73, 26.29], [0.03, 1.8, 27.84], [-1.57, 2.73, 29.34], [3.17, 3.66, 7.75], [1.58, 4.57, 9.31], [3.17, 3.66, 10.87], [1.58, 4.57, 13.93], [3.17, 3.66, 15.49], [1.58, 4.57, 17.05], [3.17, 3.66, 20.14], [1.58, 4.57, 21.7], [3.17, 3.66, 23.26], [-3.16, 5.48, 26.27], [-1.58, 4.59, 27.84], [-3.16, 5.48, 29.41], [0.02, 1.88, 52.73], [1.54, 4.52, 52.73], [-1.51, 4.52, 52.73], [-3.15, 5.47, 52.55], [0.01, 5.4, 52.53], [1.54, 2.76, 52.53], [-1.51, 2.76, 52.52], [-3.15, 5.47, 50.56], [3.18, 0.02, 50.68], [1.63, 2.71, 50.68], [4.74, 2.7, 50.67], [0.02, 1.81, 50.04], [3.18, 1.81, 50.03], [1.6, 4.55, 50.04], [-1.57, 4.55, 50.04], [0.01, 1.81, 48.14], [3.18, 1.81, 48.14], [1.6, 4.55, 48.14], [-1.57, 4.55, 48.14], [1.6, 0.89, 47.53], [4.77, 0.89, 47.53], [3.18, 3.64, 47.53], [0.01, 3.64, 47.53], [1.6, 0.89, 45.64], [4.77, 0.89, 45.64], [3.18, 3.64, 45.64], [0.02, 3.64, 45.64], [-3.15, 5.47, 45.04], [0.02, 5.47, 45.04], [1.6, 2.72, 45.04], [-1.57, 2.72, 45.04], [-3.15, 5.47, 43.14], [0.01, 5.47, 43.14], [1.6, 2.72, 43.14], [-1.57, 2.72, 43.14], [1.6, 0.89, 42.53], [4.77, 0.89, 42.53], [3.18, 3.64, 42.53], [0.01, 3.64, 42.53], [1.6, 0.89, 40.64], [4.77, 0.89, 40.64], [3.18, 3.64, 40.64], [0.01, 3.64, 40.64], [0.01, 1.81, 40.04], [3.18, 1.81, 40.04], [1.6, 4.55, 40.04], [-1.57, 4.55, 40.04], [0.01, 1.81, 38.14], [3.18, 1.81, 38.14], [1.6, 4.55, 38.14], [-1.57, 4.55, 38.14], [-3.15, 5.46, 37.54], [0.01, 5.46, 37.54], [1.6, 2.72, 37.54], [-1.57, 2.72, 37.54], [3.17, 5.46, 35.64], [0.02, 5.46, 35.64], [1.6, 2.73, 35.64], [-1.57, 2.72, 35.66], [0.01, 1.81, 35.09], [3.19, 1.81, 35.09], [1.6, 4.55, 34.91], [-1.57, 4.54, 35.09], [0.09, 1.76, 33.21], [3.1, 1.76, 33.21], [1.6, 4.55, 32.86], [-1.57, 4.65, 33.21], [1.6, 0.9, 32.69], [4.76, 1.03, 32.52], [3.3, 3.57, 32.52], [-0.11, 3.57, 32.52], [-1.57, 2.73, 31.62]], "relaxed_positions_A": [[1.58, 0.91, 7.75], [-0.0, 1.83, 9.31], [1.58, 0.91, 10.87], [0.0, 1.83, 13.93], [1.58, 0.91, 15.49], [0.0, 1.83, 17.05], [1.58, 0.91, 20.14], [0.0, 1.83, 21.7], [1.58, 0.91, 23.26], [1.59, 2.73, 26.33], [3.15, 1.8, 27.9], [1.59, 2.73, 29.48], [0.0, 3.66, 7.75], [-1.58, 4.57, 9.31], [0.0, 3.66, 10.87], [-1.58, 4.57, 13.93], [0.0, 3.66, 15.49], [-1.58, 4.57, 17.05], [0.0, 3.66, 20.14], [-1.58, 4.57, 21.7], [0.0, 3.66, 23.26], [0.01, 5.47, 26.33], [1.59, 4.56, 27.9], [0.01, 5.47, 29.48], [4.75, 0.91, 7.75], [3.17, 1.83, 9.31], [4.75, 0.91, 10.87], [3.17, 1.83, 13.93], [4.75, 0.91, 15.49], [3.17, 1.83, 17.05], [4.75, 0.91, 20.14], [3.17, 1.83, 21.7], [4.75, 0.91, 23.26], [-1.58, 2.73, 26.36], [0.04, 1.8, 27.9], [-1.58, 2.73, 29.4], [3.17, 3.66, 7.75], [1.58, 4.57, 9.31], [3.17, 3.66, 10.87], [1.58, 4.57, 13.93], [3.17, 3.66, 15.49], [1.58, 4.57, 17.05], [3.17, 3.66, 20.14], [1.58, 4.57, 21.7], [3.17, 3.66, 23.26], [-3.16, 5.47, 26.33], [-1.58, 4.59, 27.9], [-3.16, 5.47, 29.48], [0.01, 1.88, 52.78], [1.54, 4.52, 52.78], [-1.52, 4.52, 52.77], [-3.16, 5.47, 52.59], [0.01, 5.4, 52.57], [1.54, 2.76, 52.57], [-1.51, 2.76, 52.57], [-3.15, 5.47, 50.61], [3.18, 0.02, 50.72], [1.63, 2.71, 50.72], [4.73, 2.71, 50.72], [0.01, 1.81, 50.09], [3.18, 1.81, 50.07], [1.6, 4.56, 50.09], [-1.57, 4.56, 50.09], [0.01, 1.81, 48.19], [3.18, 1.81, 48.19], [1.6, 4.55, 48.19], [-1.57, 4.55, 48.19], [1.6, 0.9, 47.58], [4.76, 0.9, 47.58], [3.18, 3.64, 47.58], [0.01, 3.64, 47.58], [1.6, 0.9, 45.69], [4.76, 0.9, 45.69], [3.18, 3.64, 45.69], [0.01, 3.64, 45.69], [-3.15, 5.47, 45.09], [0.01, 5.47, 45.09], [1.6, 2.73, 45.09], [-1.57, 2.73, 45.09], [-3.16, 5.47, 43.19], [0.01, 5.47, 43.19], [1.6, 2.73, 43.19], [-1.57, 2.73, 43.19], [1.6, 0.9, 42.58], [4.76, 0.9, 42.58], [3.18, 3.64, 42.58], [0.01, 3.64, 42.58], [1.6, 0.9, 40.69], [4.76, 0.9, 40.69], [3.18, 3.64, 40.69], [0.01, 3.64, 40.69], [0.01, 1.81, 40.08], [3.18, 1.81, 40.08], [1.6, 4.55, 40.08], [-1.57, 4.55, 40.08], [0.01, 1.81, 38.19], [3.18, 1.81, 38.19], [1.6, 4.55, 38.19], [-1.57, 4.55, 38.19], [-3.16, 5.47, 37.59], [0.01, 5.47, 37.59], [1.6, 2.73, 37.59], [-1.57, 2.73, 37.59], [3.17, 5.46, 35.68], [0.02, 5.46, 35.68], [1.6, 2.73, 35.68], [-1.57, 2.73, 35.7], [0.01, 1.81, 35.12], [3.18, 1.81, 35.12], [1.6, 4.55, 34.94], [-1.57, 4.55, 35.12], [0.1, 1.76, 33.25], [3.09, 1.76, 33.25], [1.59, 4.55, 32.93], [-1.57, 4.66, 33.25], [1.6, 0.9, 32.68], [4.76, 1.03, 32.55], [3.29, 3.57, 32.55], [-0.1, 3.57, 32.55], [-1.57, 2.72, 31.7]], "largest_force_eV_per_A": 0.019}, "notes_on_the_results": {"warnings": ["The slab of SiC carries a field, by which its levels are put 0.52 eV higher at the interface than in its middle. The values are less sure for that.", "Alone, the slab of SiC has states deep in its gap, as a face that isn't fully reconstructed does. Its bare levels, the dipole and the work may therefore be far from a real surface's, and so may the line-up where the crystals hardly bond.", "The joined cell has next to no gap in r²SCAN, so the offsets depend on how the states there are filled.", "The joined cell has rearranged, moving an atom of W in WS₂ by 1.8 Å and an atom of Si in SiC by 2.1 Å, and another search could end elsewhere.", "Alone, the slab of WS₂ has rearranged, moving an atom of S by 1.8 Å, much as in the joined cell. Its bare levels are that slab's, and the work is measured against it.", "Alone, the slab of SiC has rearranged, moving an atom of Si by 2.1 Å. Its bare levels are that slab's, and the work is measured against it."]}, "run_times": ["structure search with the learned potential PET-MAD and D3 (120 atoms): 534 s on 16 vCPUs (AMD EPYC).", "r²SCAN+rVV10 potentials and edges of a bulk crystal in our DFT code, 2 runs (6 to 12 atoms): 7 to 10 s each on 16 vCPUs (AMD EPYC).", "HSE06 band edges of a bulk crystal in our DFT code, 2 runs (6 to 12 atoms): 10 to 13 s each on 16 vCPUs (AMD EPYC, Intel Xeon).", "r²SCAN+rVV10 relaxation of a slab in our DFT code, 7 runs (48 to 120 atoms): 50 to 613 s each on 16 vCPUs (AMD EPYC, Intel Xeon).", "r²SCAN+rVV10 single point of a slab in our DFT code, 7 runs (48 to 120 atoms): 31 to 337 s each on 16 vCPUs (AMD EPYC, Intel Xeon)."]}